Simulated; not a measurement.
{"solid": "MoOCl3", "about": "A crystal that was tested as a rival to conductors in their atomic layer deposition. It may be unstable, or no solid at these temperatures. It was relaxed from a database's structure, with no shaking. No other forms were searched, so this needn't be the lowest or the usual one.", "method": "Plane-wave PAW DFT, with no Hubbard U or spin–orbit coupling. rev-vdW-DF2 made the structures, and the other functionals are single points on those. Each energy had a search for lower electronic states, and is extrapolated to no smearing. optB88-vdW is close kin to rev-vdW-DF2, so their agreement shows little, and RPBE has no dispersion, which leaves layered and molecular crystals strained or unbound. Every functional's thermal terms come from rev-vdW-DF2's harmonic phonons (by phonopy), at a fixed volume, with no electronic, magnetic or configurational entropy. Melting, sublimation and other changes of phase are ignored.", "lab_check": "This sort of solid hasn't been checked against measurements here.", "formation_in_eV_an_atom": {"from": "solid Mo and O₂ as an ideal gas at 1 bar and Cl₂ as an ideal gas at 1 bar", "static_energy": {"rev-vdW-DF2": -1.299, "r²SCAN+rVV10": -1.419, "optB88-vdW": -1.387, "RPBE": -1.11}, "agreement_on_that": "The methods agree on the sign, and range over 0.31 eV an atom, or 24% of their mean.", "enthalpy_at_298_K": {"rev-vdW-DF2": -1.282, "r²SCAN+rVV10": -1.402, "optB88-vdW": -1.37, "RPBE": -1.093}, "free_energy_at_200_°C": {"rev-vdW-DF2": -0.985, "r²SCAN+rVV10": -1.106, "optB88-vdW": -1.074, "RPBE": -0.797}, "free_energy_at_300_°C": {"rev-vdW-DF2": -0.925, "r²SCAN+rVV10": -1.045, "optB88-vdW": -1.013, "RPBE": -0.736}, "free_energy_at_400_°C": {"rev-vdW-DF2": -0.865, "r²SCAN+rVV10": -0.985, "optB88-vdW": -0.953, "RPBE": -0.677}}, "in_rev-vdW-DF2": {"space_group": "P2_1/c (14)", "volume_in_Å³_an_atom": 23.33, "shortest_distances_in_Å": {"Cl–Cl": 3.247, "Cl–Mo": 2.285, "Cl–O": 3.12, "Mo–O": 1.661, "O–O": 3.183}, "structure": {"cell": {"a_Å": 5.701, "b_Å": 13.527, "c_Å": 6.056, "alpha": 90.0, "beta": 92.359, "gamma": 90.0}, "fractional_positions": "Mo 0.0114 0.3410 0.3079; Mo 0.9886 0.8410 0.1921; Mo 0.9886 0.6590 0.6921; Mo 0.0114 0.1590 0.8079; Cl 0.2840 0.0636 0.6417; Cl 0.7160 0.5636 0.8583; Cl 0.7160 0.9364 0.3583; Cl 0.2840 0.4364 0.1417; Cl 0.2693 0.3164 0.6159; Cl 0.7307 0.8164 0.8841; Cl 0.7307 0.6836 0.3841; Cl 0.2693 0.1836 0.1159; Cl 0.8086 0.1925 0.4462; Cl 0.1914 0.6925 0.0538; Cl 0.1914 0.8075 0.5538; Cl 0.8086 0.3075 0.9462; O 0.8176 0.4230 0.3925; O 0.1823 0.9230 0.1075; O 0.1824 0.5770 0.6075; O 0.8177 0.0770 0.8925"}, "phonons": {"atoms_in_the_supercell": 40, "highest_in_cm⁻¹_with_no_LO–TO_splitting": 1010, "zero_point_energy_in_eV_an_atom": 0.044, "entropy_at_298_K_in_J/K_a_mole_of_formula_units": 162.1}}, "Kohn–Sham_gap_in_eV_on_the_k-mesh,_which_can_miss_the_band_edges_or_a_crossing": {"rev-vdW-DF2": 0.77, "r²SCAN+rVV10": 1.56, "optB88-vdW": 0.81, "RPBE": 0.98}, "moments_in_μB": {"rev-vdW-DF2": {"largest_on_an_atom": 0.78, "net_a_formula_unit": 0.0}, "r²SCAN+rVV10": {"largest_on_an_atom": 0.84, "net_a_formula_unit": 0.0}, "optB88-vdW": {"largest_on_an_atom": 0.78, "net_a_formula_unit": 0.0}, "RPBE": {"largest_on_an_atom": 0.8, "net_a_formula_unit": 0.0}}, "doubts": ["Only collinear magnetic orders that fit this cell were searched. Without a U these functionals describe such a salt's open d shells poorly.", "Some of these results are doubtful; see the notes after them."], "notes_on_the_results": {"doubts": ["0.2% of its modes are imaginary, down to 27i cm⁻¹, so either this structure would distort or the supercell or its k-mesh is too small. They count as 50 cm⁻¹, which makes its entropy doubtful."]}, "run_times": ["rev-vdW-DF2 relaxation of a crystal (20 atoms): 79 s on 16 vCPUs (AMD EPYC).", "rev-vdW-DF2 single point, with a search for lower electronic states (20 atoms): 179 s on 16 vCPUs (Intel Xeon).", "r²SCAN+rVV10 single point, with a search for lower electronic states (20 atoms): 144 s on 16 vCPUs (Intel Xeon).", "optB88-vdW single point, with a search for lower electronic states (20 atoms): 37 s on 16 vCPUs (AMD EPYC).", "RPBE single point, with a search for lower electronic states (20 atoms): 24 s on 16 vCPUs (AMD EPYC).", "rev-vdW-DF2 forces for phonopy's finite displacements, in the DFT code (40 atoms): 315 s on 16 vCPUs (AMD EPYC)."]}